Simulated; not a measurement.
{"formula": "Y7Hf", "space_group": "Fm-3m", "property": "plasma frequency and Fermi velocity", "method": {"name": "r²SCAN", "program": "The DFT code and BoltzTraP2 26.3.1", "known_error": "In our tests on 28 metals, its plasma frequencies missed the measured ones by 13% in the median and were mostly too high, most of all in the magnets Fe and FeSn, at 1.7 and 2.6 times the measured."}, "notes": ["BoltzTraP2 interpolated the bands from 826 irreducible k-points. The sums over the Fermi surface are at 300 K, without spin–orbit coupling, averaged over magnetic domains. The plasma frequency is Drude's, unscreened. All electrons are taken to have one mean free path λ, which isn't calculated. Correlations that make electrons heavier are left out.", "These are the figures of the magnetic order that is given, and can change much with that order."], "caution": "The crystal's structure or ground state is in some doubt; see the notes after the results.", "values": {"plasma_frequency_eV": 1.91, "rms_fermi_velocity_1e5_m_per_s": 1.84, "resistivity_times_mean_free_path_1e-16_ohm_m2": 27.3}, "structure": {"cell": {"a": 10.062}, "sites": [["Y", "4a", 0, 0, 0], ["Y", "24d", 0, 0.25, 0.25], ["Hf", "4b", 0.5, 0.5, 0.5]], "relaxed_in": "r²SCAN", "starting_structure": "a guess, made by putting other elements into a known structure and scaling its cell"}, "ground_state": {"method": "r²SCAN", "program": "dft", "energy_above_hull_meV_per_atom": 154, "magnetic_order": "antiferromagnetic"}, "notes_on_the_results": {"notes": ["On their own k-mesh, these sums have 1.31 states per eV and atom at the Fermi level.", "The remaining notes are on the crystal's structure and ground state.", "Only some starts reach its moments, and DFT often gives such a metal moments that the real one lacks, so this one's may not be real.", "In its magnetic order, a distortion strains the crystal by up to 0.7%, which is averaged out in the structure that is given."]}, "run_times": {"this_property": ["r²SCAN single point with band energies, 10 runs (16 atoms, 196 k-points, spin-polarised): from 51 s (bands at 28 k-points) to 2.8 min (bands at 413 k-points) on 16 vCPUs, summing to 19 min.", "BoltzTraP2, band interpolation and Boltzmann transport, 5 runs (16 atoms): from 4 s (28 bands, 28 irreducible k-points) to 12 s (30 bands, 826 irreducible k-points) on 4 vCPUs, summing to 33 s.", "Together these used 5.1 vCPU-hours."]}}